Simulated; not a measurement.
{"formula": "Mn5ON4", "space_group": "Immm", "property": "plasma frequency and Fermi velocity", "method": {"name": "r²SCAN", "program": "The DFT code and BoltzTraP2 26.3.1", "known_error": "In our tests on 28 metals, its plasma frequencies missed the measured ones by 13% in the median and were mostly too high, most of all in the magnets Fe and FeSn, at 1.7 and 2.6 times the measured."}, "notes": ["BoltzTraP2 interpolated the bands from 2462 irreducible k-points. The sums over the Fermi surface are at 300 K, without spin–orbit coupling, averaged over magnetic domains. The plasma frequency is Drude's, unscreened. All electrons are taken to have one mean free path λ, which isn't calculated. Correlations that make electrons heavier are left out.", "These are the figures of the magnetic order that is given, and can change much with that order.", "The remaining notes are on the crystal's structure and ground state.", "r²SCAN can give a metal moments that are too large, or that the real one lacks, and can choose the wrong order.", "r²SCAN's large moments on Mn made several metals' volumes over 5% too large in our tests."], "caution": "The crystal's structure or ground state is in some doubt; see the notes after the results.", "structure": {"cell": {"a": 2.98, "b": 4.256, "c": 14.968}, "sites": [["Mn", "2a", 0, 0, 0], ["Mn", "4i", 0, 0, 0.199], ["Mn", "4i", 0, 0, 0.3925], ["O", "2d", 0.5, 0, 0.5], ["N", "4j", 0.5, 0, 0.1016], ["N", "4j", 0.5, 0, 0.2968]], "relaxed_in": "r²SCAN", "starting_structure": "a guess, made by putting other elements into another crystal's structure, and relaxing or resizing it with learned potentials"}, "values": {"plasma_frequency_eV": 4.25, "rms_fermi_velocity_1e5_m_per_s": 4.56, "resistivity_times_mean_free_path_1e-16_ohm_m2": 13.0, "lowest_plasma_frequency_eV": 3.31, "highest_plasma_frequency_eV": 5.53, "resistivity_times_mean_free_path_along_best_axis_1e-16_ohm_m2": 8.19, "resistivity_times_mean_free_path_along_worst_axis_1e-16_ohm_m2": 19.9}, "ground_state": {"method": "r²SCAN", "program": "dft", "energy_above_hull_meV_per_atom": 25, "magnetic_order": "antiferromagnetic"}, "notes_on_the_results": {"notes": ["The plasma frequency is 5.53 eV along b, 3.57 along c and 3.31 along a, with a root mean square of 4.25. On their own k-mesh, these sums have 0.32 states per eV and atom at the Fermi level.", "The resistivity times λ is 8.19 × 10⁻¹⁶ Ω m² along b, 17.4 along c and 19.9 along a, with a harmonic mean of 13.0.", "The remaining notes are on the crystal's structure and ground state.", "In its magnetic order, a distortion strains the crystal by up to 0.6% and shifts atoms by up to 0.02 Å, which is averaged out in the structure that is given."]}, "run_times": {"this_property": ["r²SCAN single point with band energies, 13 runs (20 atoms, 540 k-points, spin-polarised): from 21 s (bands at 112 k-points) to 85 s (bands at 320 k-points) on 16 vCPUs, summing to 11 min.", "BoltzTraP2, band interpolation and Boltzmann transport, 4 runs (20 atoms, 18 bands): from 5 s (112 irreducible k-points) to 38 s (2,462 irreducible k-points) on 4 vCPUs (AMD EPYC), summing to 61 s.", "Together these used 3.1 vCPU-hours."]}}